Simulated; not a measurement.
{"formula": "Y3MnGaS7", "space_group": "P6_3", "property": "orbital make-up of the electronic states", "method": {"name": "r²SCAN, with Löwdin's projections of the states", "program": "our DFT code", "known_error": "In our tests on 61 crystals, our DFT code and VASP agreed within 0.05 eV on a centre and 1 point on a share nine times in ten, but another choice of orbitals often changes a share by 10 to 60% of itself, and typically moves a centre by 0.1 eV, or by 0.3 for an early metal's d and 0.7 for a metal's p."}, "notes": ["Our DFT code projects the states on free atoms' orbitals, made orthogonal by Löwdin's method, and our own script averages over energy, so counts and shares are approximate.", "A shell's centre is the mean energy of the middle 80% of its filled states, over all its element's atoms, and its marks are the means around their 10% and 90% points. Its count includes its share of the bonds, so a formally empty shell has one too.", "Energies are from the valence-band top, and states are counted down to −12 eV, or −17 for Y 4d, Ga 4s, Ga 4p and S 3p. A shell may have gaps between its marks, so its centre is a mean and needn't be a level. Weight in a distant band can pull a mark far out, and the centre too.", "The shares of the highest filled and the lowest empty state are means over any states that are degenerate with them. Those within 0.3 eV can differ, since a flatter band nearby can outweigh that state.", "The rest of the states lies in shells that aren't named, such as most elements' outer s, or in no orbital, as between the atoms. Most metals' empty p shells aren't projected on, so their neighbours' counts and shares take in part of that weight.", "The d shell of Y is wide enough to take in part of the neighbours' states, so its weight in the filled states can be too high.", "The remaining notes are on the crystal's structure and ground state.", "r²SCAN can choose the wrong magnetic order, or give one to a crystal that really has none."], "caution": "The crystal's structure or ground state is in some doubt; see the notes after the results.", "structure": {"cell": {"a": 9.693, "c": 6.147}, "sites": [["Y", "6c", 0.1516, 0.3794, 0], ["Mn", "2a", 0, 0, 0.3211], ["Ga", "2b", "1/3", "2/3", 0.4251], ["S", "2b", "1/3", "2/3", 0.7907], ["S", "6c", 0.0912, 0.5724, 0.2658], ["S", "6c", 0.1044, 0.2425, 0.587]], "relaxed_in": "r²SCAN", "starting_structure": "a guess, made by putting other elements into another crystal's structure, and relaxing or resizing it with learned potentials"}, "values": {"filled_shells": {"Y 4d": {"electrons_per_atom": 1.7, "centre_eV": null, "lower_mark_eV": null, "upper_mark_eV": -1.6}, "Mn 3d": {"electrons_per_atom": 5.3, "centre_eV": -2.72, "lower_mark_eV": -4.4, "upper_mark_eV": -0.6}, "Ga 4s": {"electrons_per_atom": 0.9, "centre_eV": -8.24, "lower_mark_eV": -13.6, "upper_mark_eV": -4.6}, "Ga 4p": {"electrons_per_atom": 1.7, "centre_eV": null, "lower_mark_eV": null, "upper_mark_eV": -2.2}, "S 3p": {"electrons_per_atom": 4.8, "centre_eV": -2.85, "lower_mark_eV": -4.8, "upper_mark_eV": -1.2}}, "shares_within_0.3_eV_of_the_valence_band_top_percent": {"S 3p": 56, "Mn 3d": 33, "Y 4d": 6, "the rest": 4}, "shares_within_0.3_eV_of_the_conduction_band_bottom_percent": {"Y 4d": 43, "Mn 3d": 40, "S 3p": 7, "Ga 4s": 1, "the rest": 9}, "shares_of_the_highest_filled_state_percent": {"S 3p": 63, "Mn 3d": 30, "Y 4d": 4, "the rest": 3}, "shares_of_the_lowest_empty_state_percent": {"Y 4d": 46, "Mn 3d": 36, "S 3p": 7, "Ga 4s": 2, "the rest": 9}}, "ground_state": {"method": "r²SCAN", "program": "our DFT code", "energy_above_hull_meV_per_atom": 12, "magnetic_order": "antiferromagnetic"}, "notes_on_the_results": {"notes": ["Part of Y 4d lies far down, among the s bands, which pull its lower mark down to −12.4 eV, and can pull its centre too, which comes out at −4.10 eV, so neither is given as a value.", "Part of Ga 4p lies far down, among the s bands, which pull its lower mark down to −12.8 eV, and can pull its centre too, which comes out at −6.86 eV, so neither is given as a value.", "The remaining notes are on the crystal's structure and ground state.", "Without a U, the gap in r²SCAN of a compound with moments on an open d shell can be several times too narrow."]}, "run_times": {"this_property": ["Our DFT code, r²SCAN single point with density of states (24 atoms, 36 k-points, 441-point k-mesh for the density of states, spin-polarised): 2.5 min on 16 vCPUs (AMD EPYC)."]}}